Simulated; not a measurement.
{"material": "P3₁21 Te(10-10) on I-42d SiO₂(100)", "family": "junctions of semiconductors and insulators", "design": {"substrate": "SiO2 I-42d", "film": "Te", "fit": 1}, "method": "One abrupt interface between two stoichiometric slabs in vacuum, at 0 K, with the film strained to the substrate. Indices are on the axes of each space group's standard setting. Each crystal was relaxed beforehand in r²SCAN+rVV10 in VASP. The learned potential PET-MAD ranked its faces and endings, and with D3 chose the arrangement, and but for magnetic metals and some other magnets set the film's thinning and inner displacements and each slab's far face, which DFT holds as they are. r²SCAN+rVV10 in our DFT code (PAW, 480 eV, dipole correction) relaxed up to 6 Å on each side of the interface, and the same atoms of each slab alone, for up to three pairs of endings. The values are those of the pair with the highest work of separation less the cost of its two cuts, which is the potential's less what the bare slabs gain in DFT. That pair's bare substrate is then looked up in a table, made once beforehand, of the slabs that this library's calculations relaxed for the same cut of that face. The lowest in the same cell and on the same k-mesh is taken, unless one on another mesh, or in a smaller cell that tiles this one, is clearly lower. Any with more paired anions is passed over. The table's slab is run as it stands, in this cell and on this k-mesh, and here it's 1.06 J/m² lower than the search's own. So the work of separation, the substrate's bare levels and the dipole are that slab's. The bare film is the search's own, and may not be its lowest. The film is then joined to that slab again, as it is wherever under 0.5 J/m² of work is left. On that build the new cell ends 0.19 J/m² below the first, so it's reported, and its positions from the learned potential are that placing's. The single points of both bare slabs are then that build's too, as are the bulk runs that line the slabs up. HSE06's edges are from an earlier build, and keep the places that they have there against the middle of r²SCAN+rVV10's gap. Band edges are those of the unstrained bulk crystals in HSE06, plus any spin–orbit shift, lined up by the atoms' potentials in each slab's middle, and followed to the interface along any field there. The spin–orbit shifts of Te are HSE06's own, on that build. They're how far the whole zone's edges move, against the mean potential, when the coupling is turned on.", "check_against_measurements": {"summary": "The valence offsets were compared with published measurements on 103 pairs, whatever face was measured, and the conduction offsets on 40, many of them derived from measured gaps. They were 0.91 and 0.93 eV off (root mean square). Half of the valence offsets were within 0.38 eV, but 19 missed by over 1 eV, and the worst by 3.9 eV. Sorted afterwards, those with a face that is said to be made neutral by a partly filled plane, or with a warning of a field, did no better than predicting no change, and those with a gap of over 6 eV were about 1.2 eV off. The work and the dipole are unchecked. About a fifth of the library was added after this comparison: most of its magnets, ordered alloys and semimetals, every crystal of over 24 atoms, and those with Pr, Nd or a noble gas.", "properties": {"valence offset": {"bar": "missed, with a mean error in a change of 0.92 eV, against a bar of 0.35 and 1.76 for predicting no change", "least_change_taken_as_resolved": "0.95 eV"}, "conduction offset": {"bar": "missed, with a mean error in a change of 0.70 eV, against a bar of 0.35 and 1.42 for predicting no change", "least_change_taken_as_resolved": "0.95 eV"}}}, "known_limit": "Our DFT code often warns that a k-mesh, which is shifted off Γ, lacks the crystal's symmetry. For 107 bulk crystals with that warning, the HSE06 gaps were within 0.1 eV of VASP's. Its effect on the slabs is untested.", "warnings": ["Nothing tests how far the two crystals would react in time, or whether this interface could be grown. Other faces, endings or oxygen contents can give very different values."], "caution": "Some of these results are doubtful; see the notes after them.", "substrate": {"formula": "SiO2", "space_group": "I-42d", "lattice_lengths_A": [4.886, 4.886, 7.298], "face": "(100)", "cells_in_the_ending": 1, "outer_planes_before_relaxing": "O, O at 0.7 Å, Si₂ at 1.2 Å, O at 1.7 Å (the cut goes through a plane of O₂, and leaves it partly filled, with O)", "on_the_relaxed_bare_face": "each element's outermost atom lies at a depth of 0.0 Å for O and 1.2 Å for Si", "hse06_gap_eV": 7.83, "r2scan_rvv10_gap_without_spin_orbit_coupling_eV": 6.54, "spin_orbit_coupling_included": false, "bare_ionisation_energy_eV": 9.79, "bare_electron_affinity_eV": 1.96}, "film": {"formula": "Te", "space_group": "P3_121", "lattice_lengths_A": [4.467, 4.467, 5.95], "face": "(10-10)", "cells_in_the_ending": 1, "outer_planes_before_relaxing": "Te, Te at 1.0 Å, Te at 2.1 Å", "note": "The lattice lengths are the unstrained crystal's, and the bare levels the strained film's.", "hse06_gap_eV": 0.36, "r2scan_rvv10_gap_without_spin_orbit_coupling_eV": 0.35, "spin_orbit_coupling_included": true, "bare_ionisation_energy_eV": 4.84, "bare_electron_affinity_eV": 4.48}, "fit": "4 cells of Te(10-10) on 3 of SiO₂(100), in 107.0 Å² and 216 atoms; the film is strained by +3.7% and −3.0% in the plane and −0.8% along its normal", "values": {"valence_offset_eV": 4.97, "conduction_offset_eV": -2.5, "work_of_separation_J_per_m2": 0.15, "shortest_distance_across_A": 3.18, "interface_dipole_eV": 0.02, "alignment": "straddling (type I), with the lower conduction edge in Te and the higher valence edge in Te"}, "standard_errors": {}, "definitions": {"valence_offset_eV": "The film's valence edge less the substrate's.", "conduction_offset_eV": "The film's conduction edge less the substrate's.", "work_of_separation_J_per_m2": "The energy to part the interface into two relaxed slabs, with the film still strained.", "shortest_distance_across_A": "The shortest distance between an atom of the substrate and one of the film.", "interface_dipole_eV": "How far joining raises the film's levels against the substrate's, from where a common vacuum level puts them."}, "search": ["the learned potential PET-MAD, with D3's dispersion, relaxed 32 placings, and has a work of separation of 1.02 J/m² for the first joined cell, against its own bare slabs", "SiO₂ ends, before relaxing and in one cell of its face, in O, O at 0.7 Å, Si₂ at 1.2 Å, O at 1.7 Å (the cut goes through a plane of O₂, and leaves it partly filled, with O)", "Te ends, before relaxing and in one cell of its face, in Te, Te at 1.0 Å, Te at 2.1 Å", "Te is chiral, and the search may have laid it in either hand"], "other_endings": [], "bonding": "shortest distance across 3.18 Å (Te–O, the film's atom first); contacts within 1.17 times their covalent radii and 0.7 Å of both atoms' shortest: none", "structure": {"cell_A": [[4.886, 7.298, 0.0], [-9.771, 7.298, 0.0], [0.0, 0.0, 56.0]], "symbols": "O O Si Si O O O O Si Si O O O O Si Si O O O O Si Si O O O O Si Si O O O O Si Si O O O O Si Si O O O O Si Si O O O O Si Si O O O O Si Si O O O O Si Si O O O O Si Si O O O O Si Si O O O O Si Si O O O O Si Si O O O O Si Si O O O O Si Si O O O O Si Si O O O O Si Si O O O O Si Si O O O O Si Si O O O O Si Si O O O O Si Si O O O O Si Si O O Te Te Te Te Te Te Te Te Te Te Te Te Te Te Te Te Te Te Te Te Te Te Te Te Te Te Te Te Te Te Te Te Te Te Te Te Te Te Te Te Te Te Te Te Te Te Te Te Te Te Te Te Te Te Te Te Te Te Te Te Te Te Te Te Te Te Te Te Te Te Te Te", "substrate_atoms": 144, "positions_from_the_learned_potential_A": [[-0.8, 8.05, 6.81], [-3.82, 10.04, 7.49], [-5.05, 8.93, 7.87], [-2.72, 10.58, 8.45], [-1.26, 10.05, 8.6], [-3.02, 11.89, 9.27], [-4.34, 8.31, 9.25], [-6.03, 6.36, 9.93], [-7.28, 5.53, 10.48], [-4.84, 7.34, 10.44], [-8.48, 6.47, 10.97], [-0.53, 8.21, 11.68], [-1.92, 11.85, 11.67], [-3.66, 10.03, 12.38], [0.0, 9.12, 12.9], [-2.44, 10.95, 12.9], [-1.22, 10.03, 13.43], [-2.97, 11.86, 14.12], [-4.36, 8.21, 14.12], [-6.11, 6.39, 14.82], [-2.44, 12.77, 15.35], [-4.89, 7.3, 15.35], [-8.55, 6.39, 15.87], [-0.53, 8.21, 16.57], [-1.92, 11.86, 16.57], [-3.66, 10.03, 17.26], [0.0, 9.12, 17.79], [-2.44, 10.95, 17.79], [-1.22, 10.03, 18.32], [-2.97, 11.86, 19.01], [-4.36, 8.21, 19.01], [-6.11, 6.39, 19.7], [-2.44, 12.77, 20.23], [-4.89, 7.3, 20.23], [-3.67, 13.68, 20.73], [-0.27, 8.26, 21.5], [-2.15, 11.72, 21.4], [-2.93, 9.43, 22.49], [0.39, 9.11, 22.7], [-2.0, 10.76, 22.66], [-0.42, 10.49, 22.75], [-2.43, 11.43, 24.08], [-4.83, 8.39, 24.1], [-6.31, 6.38, 23.12], [-7.35, 5.73, 24.25], [-5.32, 6.89, 24.35], [-4.01, 13.4, 24.18], [-6.47, 6.44, 25.46], [-5.68, 8.05, 6.81], [1.07, 2.74, 7.49], [-0.17, 1.63, 7.87], [2.17, 3.28, 8.45], [-6.15, 10.05, 8.6], [1.86, 4.59, 9.27], [0.54, 1.02, 9.25], [3.74, 6.36, 9.93], [2.49, 5.53, 10.48], [-9.73, 7.34, 10.44], [1.29, 6.47, 10.97], [-5.41, 8.21, 11.68], [2.97, 4.55, 11.67], [1.22, 2.74, 12.38], [-4.89, 9.12, 12.9], [2.44, 3.65, 12.9], [-6.11, 10.03, 13.43], [1.92, 4.56, 14.12], [0.53, 0.91, 14.12], [3.66, 6.39, 14.82], [2.44, 5.47, 15.35], [0.0, 0.0, 15.35], [1.22, 6.39, 15.87], [-5.41, 8.21, 16.57], [2.97, 4.56, 16.57], [1.22, 2.74, 17.26], [-4.89, 9.12, 17.79], [2.44, 3.65, 17.79], [-6.11, 10.03, 18.32], [1.92, 4.56, 19.01], [0.53, 0.91, 19.01], [3.66, 6.39, 19.7], [2.44, 5.47, 20.23], [0.0, 0.0, 20.23], [1.22, 6.38, 20.73], [-5.18, 8.29, 21.47], [2.75, 4.46, 21.42], [-7.81, 9.46, 22.53], [-4.51, 9.13, 22.68], [-6.89, 10.79, 22.68], [-5.3, 10.52, 22.76], [2.47, 4.16, 24.1], [-0.01, 1.17, 24.12], [3.22, 6.53, 23.22], [2.42, 5.73, 24.44], [4.41, 6.95, 24.3], [0.9, 6.05, 24.74], [3.5, 6.35, 25.54], [-0.8, 0.76, 6.81], [1.07, 10.04, 7.49], [-0.17, 8.93, 7.87], [-2.72, 3.28, 8.45], [-1.26, 2.75, 8.6], [-3.02, 4.59, 9.27], [0.54, 8.31, 9.25], [-1.14, 6.36, 9.93], [-2.4, 5.53, 10.48], [0.04, 7.34, 10.44], [-3.59, 6.47, 10.97], [-0.53, 0.91, 11.68], [-1.92, 4.55, 11.67], [-3.66, 2.74, 12.38], [0.0, 1.82, 12.9], [-2.44, 3.65, 12.9], [-1.22, 2.74, 13.43], [-2.97, 4.56, 14.12], [0.53, 8.21, 14.12], [-1.22, 6.39, 14.82], [-2.44, 5.47, 15.35], [0.0, 7.3, 15.35], [-3.66, 6.39, 15.87], [-0.53, 0.91, 16.57], [-1.92, 4.56, 16.57], [-3.66, 2.74, 17.26], [0.0, 1.82, 17.79], [-2.44, 3.65, 17.79], [-1.22, 2.74, 18.32], [-2.97, 4.56, 19.01], [0.53, 8.21, 19.01], [-1.22, 6.39, 19.7], [-2.44, 5.47, 20.23], [0.0, 7.3, 20.23], [-3.66, 6.39, 20.73], [-0.27, 0.97, 21.5], [-2.19, 4.47, 21.44], [1.96, 9.45, 22.52], [0.37, 1.86, 22.69], [-2.01, 3.5, 22.69], [-0.41, 3.25, 22.7], [-2.4, 4.13, 24.14], [0.09, 8.38, 24.13], [-1.48, 6.41, 23.27], [-2.45, 5.71, 24.44], [-0.43, 6.9, 24.46], [-3.99, 6.04, 24.59], [-1.52, 6.42, 25.62], [2.03, 4.88, 49.19], [-6.99, 9.65, 48.29], [-4.34, 9.9, 47.19], [1.1, 3.27, 45.28], [-5.49, 11.64, 44.31], [-5.3, 8.21, 43.26], [2.4, 5.13, 41.44], [-6.71, 9.81, 40.48], [-4.08, 10.03, 39.42], [1.18, 3.3, 37.61], [-5.49, 11.64, 36.64], [-5.3, 8.21, 35.59], [2.4, 5.13, 33.77], [-6.71, 9.81, 32.81], [-4.05, 10.07, 31.78], [1.35, 3.41, 29.9], [-5.31, 11.76, 28.86], [-5.1, 8.34, 27.94], [-2.86, 8.53, 49.19], [-2.1, 6.01, 48.29], [0.54, 6.25, 47.19], [-3.78, 6.92, 45.28], [-0.61, 7.99, 44.31], [-0.42, 4.56, 43.26], [-2.48, 8.78, 41.44], [-1.83, 6.16, 40.48], [0.8, 6.38, 39.42], [-3.7, 6.95, 37.61], [-0.61, 7.99, 36.64], [-0.42, 4.56, 35.59], [-2.48, 8.78, 33.77], [-1.83, 6.16, 32.81], [0.84, 6.42, 31.78], [-3.54, 7.06, 29.9], [-0.42, 8.11, 28.86], [-0.21, 4.69, 27.94], [-0.41, 1.24, 49.19], [-4.54, 13.3, 48.29], [-6.79, 6.25, 47.19], [3.55, 6.92, 45.28], [-7.94, 7.99, 44.31], [-2.86, 11.86, 43.26], [-0.04, 1.48, 41.44], [-4.27, 13.46, 40.48], [-6.52, 6.38, 39.42], [3.63, 6.95, 37.61], [-7.94, 7.99, 36.64], [-2.86, 11.86, 35.59], [-0.04, 1.48, 33.77], [-4.27, 13.46, 32.81], [-6.49, 6.42, 31.78], [3.79, 7.06, 29.9], [-7.75, 8.11, 28.86], [-2.65, 11.99, 27.94], [-5.3, 4.88, 49.19], [0.34, 9.65, 48.29], [-1.9, 2.6, 47.19], [-1.34, 10.57, 45.28], [-3.05, 4.34, 44.31], [2.03, 8.21, 43.26], [-4.92, 5.13, 41.44], [0.61, 9.81, 40.48], [-1.64, 2.73, 39.42], [-1.26, 10.6, 37.61], [-3.05, 4.34, 36.64], [2.03, 8.21, 35.59], [-4.92, 5.13, 33.77], [0.61, 9.81, 32.81], [-1.6, 2.77, 31.78], [-1.09, 10.71, 29.9], [-2.86, 4.47, 28.86], [2.23, 8.34, 27.94]], "relaxed_positions_A": [[-0.8, 8.05, 6.81], [-3.82, 10.04, 7.49], [-5.05, 8.93, 7.87], [-2.72, 10.58, 8.45], [-1.26, 10.05, 8.6], [-3.02, 11.89, 9.27], [-4.34, 8.31, 9.25], [-6.03, 6.36, 9.93], [-7.28, 5.53, 10.48], [-4.84, 7.34, 10.44], [-8.48, 6.47, 10.97], [-0.53, 8.21, 11.68], [-1.92, 11.85, 11.67], [-3.66, 10.03, 12.38], [0.0, 9.12, 12.9], [-2.44, 10.95, 12.9], [-1.22, 10.03, 13.43], [-2.97, 11.86, 14.12], [-4.36, 8.21, 14.12], [-6.11, 6.39, 14.82], [-2.44, 12.77, 15.35], [-4.89, 7.3, 15.35], [-8.55, 6.39, 15.87], [-0.53, 8.21, 16.57], [-1.92, 11.86, 16.57], [-3.66, 10.03, 17.26], [0.0, 9.12, 17.79], [-2.44, 10.95, 17.79], [-1.22, 10.03, 18.32], [-2.97, 11.86, 19.01], [-4.36, 8.21, 19.01], [-6.11, 6.39, 19.7], [-2.44, 12.77, 20.23], [-4.89, 7.3, 20.23], [-3.67, 13.68, 20.73], [-0.27, 8.26, 21.5], [-2.16, 11.72, 21.4], [-2.93, 9.42, 22.48], [0.39, 9.11, 22.7], [-2.0, 10.75, 22.65], [-0.42, 10.49, 22.75], [-2.43, 11.43, 24.07], [-4.82, 8.39, 24.09], [-6.27, 6.36, 23.11], [-7.35, 5.73, 24.21], [-5.32, 6.89, 24.36], [-4.0, 13.4, 24.09], [-6.5, 6.46, 25.44], [-5.68, 8.05, 6.81], [1.07, 2.74, 7.49], [-0.17, 1.63, 7.87], [2.17, 3.28, 8.45], [-6.15, 10.05, 8.6], [1.86, 4.59, 9.27], [0.54, 1.02, 9.25], [3.74, 6.36, 9.93], [2.49, 5.53, 10.48], [-9.73, 7.34, 10.44], [1.29, 6.47, 10.97], [-5.41, 8.21, 11.68], [2.97, 4.55, 11.67], [1.22, 2.74, 12.38], [-4.89, 9.12, 12.9], [2.44, 3.65, 12.9], [-6.11, 10.03, 13.43], [1.92, 4.56, 14.12], [0.53, 0.91, 14.12], [3.66, 6.39, 14.82], [2.44, 5.47, 15.35], [0.0, 0.0, 15.35], [1.22, 6.39, 15.87], [-5.41, 8.21, 16.57], [2.97, 4.56, 16.57], [1.22, 2.74, 17.26], [-4.89, 9.12, 17.79], [2.44, 3.65, 17.79], [-6.11, 10.03, 18.32], [1.92, 4.56, 19.01], [0.53, 0.91, 19.01], [3.66, 6.39, 19.7], [2.44, 5.47, 20.23], [0.0, 0.0, 20.23], [1.22, 6.37, 20.73], [-5.18, 8.3, 21.46], [2.75, 4.46, 21.42], [-7.81, 9.45, 22.52], [-4.51, 9.13, 22.67], [-6.89, 10.79, 22.68], [-5.3, 10.52, 22.76], [2.46, 4.16, 24.1], [-0.01, 1.17, 24.13], [3.2, 6.54, 23.22], [2.43, 5.72, 24.45], [4.42, 6.94, 24.27], [0.91, 6.05, 24.76], [3.55, 6.31, 25.53], [-0.8, 0.76, 6.81], [1.07, 10.04, 7.49], [-0.17, 8.93, 7.87], [-2.72, 3.28, 8.45], [-1.26, 2.75, 8.6], [-3.02, 4.59, 9.27], [0.54, 8.31, 9.25], [-1.14, 6.36, 9.93], [-2.4, 5.53, 10.48], [0.04, 7.34, 10.44], [-3.59, 6.47, 10.97], [-0.53, 0.91, 11.68], [-1.92, 4.55, 11.67], [-3.66, 2.74, 12.38], [0.0, 1.82, 12.9], [-2.44, 3.65, 12.9], [-1.22, 2.74, 13.43], [-2.97, 4.56, 14.12], [0.53, 8.21, 14.12], [-1.22, 6.39, 14.82], [-2.44, 5.47, 15.35], [0.0, 7.3, 15.35], [-3.66, 6.39, 15.87], [-0.53, 0.91, 16.57], [-1.92, 4.56, 16.57], [-3.66, 2.74, 17.26], [0.0, 1.82, 17.79], [-2.44, 3.65, 17.79], [-1.22, 2.74, 18.32], [-2.97, 4.56, 19.01], [0.53, 8.21, 19.01], [-1.22, 6.39, 19.7], [-2.44, 5.47, 20.23], [0.0, 7.3, 20.23], [-3.66, 6.39, 20.73], [-0.27, 0.97, 21.5], [-2.19, 4.47, 21.45], [1.97, 9.46, 22.52], [0.37, 1.86, 22.69], [-2.0, 3.5, 22.7], [-0.41, 3.26, 22.7], [-2.4, 4.13, 24.14], [0.1, 8.39, 24.14], [-1.47, 6.41, 23.29], [-2.45, 5.71, 24.45], [-0.42, 6.91, 24.47], [-3.99, 6.03, 24.62], [-1.52, 6.43, 25.63], [2.06, 4.92, 49.15], [-6.95, 9.69, 48.26], [-4.31, 9.93, 47.16], [1.14, 3.3, 45.25], [-5.46, 11.67, 44.28], [-5.27, 8.24, 43.23], [2.44, 5.16, 41.41], [-6.68, 9.84, 40.45], [-4.05, 10.07, 39.39], [1.22, 3.33, 37.57], [-5.46, 11.67, 36.61], [-5.27, 8.24, 35.56], [2.44, 5.16, 33.74], [-6.68, 9.84, 32.78], [-4.02, 10.09, 31.75], [1.33, 3.38, 29.88], [-5.35, 11.73, 28.87], [-5.09, 8.39, 27.96], [-2.82, 8.57, 49.15], [-2.07, 6.04, 48.26], [0.58, 6.28, 47.16], [-3.75, 6.95, 45.25], [-0.57, 8.02, 44.28], [-0.38, 4.59, 43.23], [-2.45, 8.81, 41.41], [-1.79, 6.2, 40.45], [0.84, 6.42, 39.39], [-3.67, 6.98, 37.57], [-0.57, 8.02, 36.61], [-0.38, 4.59, 35.56], [-2.45, 8.81, 33.74], [-1.79, 6.2, 32.78], [0.87, 6.44, 31.74], [-3.53, 7.06, 29.88], [-0.44, 8.12, 28.86], [-0.21, 4.66, 27.93], [-0.38, 1.27, 49.15], [-4.51, 13.34, 48.26], [-6.75, 6.28, 47.16], [3.58, 6.95, 45.25], [-7.9, 8.02, 44.28], [-2.83, 11.89, 43.23], [-0.0, 1.51, 41.41], [-4.24, 13.49, 40.45], [-6.49, 6.42, 39.39], [3.66, 6.98, 37.57], [-7.9, 8.02, 36.61], [-2.83, 11.89, 35.56], [-0.0, 1.51, 33.74], [-4.24, 13.49, 32.78], [-6.46, 6.44, 31.75], [3.78, 7.06, 29.86], [-7.77, 8.08, 28.83], [-2.7, 11.97, 27.97], [-5.26, 4.92, 49.15], [0.38, 9.69, 48.26], [-1.87, 2.63, 47.16], [-1.31, 10.6, 45.25], [-3.02, 4.37, 44.28], [2.06, 8.24, 43.23], [-4.89, 5.16, 41.41], [0.65, 9.84, 40.45], [-1.6, 2.77, 39.39], [-1.23, 10.63, 37.57], [-3.02, 4.37, 36.61], [2.06, 8.24, 35.56], [-4.89, 5.16, 33.74], [0.65, 9.84, 32.78], [-1.58, 2.79, 31.75], [-1.09, 10.71, 29.9], [-2.88, 4.45, 28.83], [2.2, 8.38, 27.94]], "largest_force_eV_per_A": 0.03}, "notes_on_the_results": {"warnings": ["Alone, the slab of SiO₂ has states deep in its gap, as a face that isn't fully reconstructed does. Its bare levels, the dipole and the work may therefore be far from a real surface's, and so may the line-up where the crystals hardly bond.", "The slab of Te carries a field, by which its levels are put 0.13 eV lower at the interface than in its middle. The values are less sure for that.", "The joined cell has rearranged, moving an atom of O in SiO₂ by 2.1 Å, and another search could end elsewhere.", "Alone, the slab of SiO₂ has rearranged, moving an atom of O by 2.1 Å, much as in the joined cell. Its bare levels are that slab's, and the work is measured against it.", "The comparison with measurements had each search's own bare slabs and joined cell, so it doesn't test a work that is found this way.", "The comparison with measurements had no search of the whole zone, and took every spin–orbit shift from r²SCAN, so it doesn't test how the edges of Te are found here."]}, "run_times": ["structure search with the learned potential PET-MAD and D3 (216 atoms): 729 s on 16 vCPUs (AMD EPYC).", "r²SCAN+rVV10 potentials and edges of a bulk crystal in our DFT code, 2 runs (3 to 6 atoms): 4 to 6 s each on 16 vCPUs (AMD EPYC).", "HSE06 band edges of a bulk crystal in our DFT code, 2 runs (3 to 6 atoms): 7 to 8 s each on 16 vCPUs (AMD EPYC).", "r²SCAN+rVV10 relaxation of a slab in our DFT code, 3 runs (72 to 216 atoms): 82 to 1,120 s each on 16 vCPUs (AMD EPYC).", "r²SCAN+rVV10 single point of a slab in our DFT code, 3 runs (72 to 216 atoms): 65 to 380 s each on 16 vCPUs (AMD EPYC, Intel Xeon).", "r²SCAN+rVV10 single point of the table's slab in our DFT code (144 atoms): 62 s on 16 vCPUs (AMD EPYC).", "r²SCAN+rVV10 single point of a slab in our DFT code, 3 runs (144 to 216 atoms): 197 to 409 s each on 16 vCPUs (AMD EPYC, Intel Xeon).", "r²SCAN+rVV10 single point of a slab in our DFT code (72 atoms): 407 s on 8 vCPUs (Intel Xeon).", "potentials and band edges of a bulk crystal in our DFT code, in r²SCAN+rVV10, 2 runs (3 to 6 atoms): 6 to 9 s each on 16 vCPUs (AMD EPYC, Intel Xeon).", "search of a film's placings with the learned potential PET-MAD and D3 (216 atoms): 149 s on 16 vCPUs (Intel Xeon).", "r²SCAN+rVV10 relaxation of a slab in our DFT code (216 atoms): 156 s on 32 vCPUs (AMD EPYC).", "HSE06 band edges of SiO₂, at listed points and over the zone, in our DFT code (6 atoms): 9 s on 16 vCPUs (AMD EPYC).", "HSE06 band edges of Te, at listed points and over the zone, in our DFT code (3 atoms): 18 s on 16 vCPUs (AMD EPYC).", "HSE06 band edges of Te over the zone, without and with spin–orbit coupling, each started from r²SCAN, in our DFT code (3 atoms): 130 s on 16 vCPUs (Intel Xeon)."]}